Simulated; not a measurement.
{"material": "F-43m GaP(110) on Ama2 Sr₂GeSe₄(100)", "family": "junctions of semiconductors and insulators", "design": {"substrate": "Sr2GeSe4", "film": "GaP", "fit": 1}, "method": "One abrupt interface between two stoichiometric slabs in vacuum, at 0 K, with the film strained to the substrate. Indices are on the axes of each space group's standard setting. Each crystal was relaxed beforehand in r²SCAN+rVV10 in VASP. The learned potential PET-MAD ranked its faces and endings, and with D3 chose the arrangement, and but for magnetic metals and some other magnets set the film's thinning and inner displacements and each slab's far face, which DFT holds as they are. r²SCAN+rVV10 in our DFT code (PAW, 480 eV, dipole correction) relaxed up to 6 Å on each side of the interface, and the same atoms of each slab alone, for up to three pairs of endings. The values are those of the pair with the highest work of separation less the cost of its two cuts, which is the potential's less what the bare slabs gain in DFT. Band edges are those of the unstrained bulk crystals in HSE06, plus any spin–orbit shift from r²SCAN in VASP, lined up by the atoms' potentials in each slab's middle, and followed to the interface along any field there.", "check_against_measurements": {"summary": "The valence offsets were compared with published measurements on 103 pairs, whatever face was measured, and the conduction offsets on 40, many of them derived from measured gaps. They were 0.91 and 0.93 eV off (root mean square). Half of the valence offsets were within 0.38 eV, but 19 missed by over 1 eV, and the worst by 3.9 eV. Sorted afterwards, those with a face that is said to be made neutral by a partly filled plane, or with a warning of a field, did no better than predicting no change, and those with a gap of over 6 eV were about 1.2 eV off. The work and the dipole are unchecked. About a fifth of the library was added after this comparison: most of its magnets, ordered alloys and semimetals, every crystal of over 24 atoms, and those with Pr, Nd or a noble gas.", "properties": {"valence offset": {"bar": "missed, with a mean error in a change of 0.92 eV, against a bar of 0.35 and 1.76 for predicting no change", "least_change_taken_as_resolved": "0.95 eV"}, "conduction offset": {"bar": "missed, with a mean error in a change of 0.70 eV, against a bar of 0.35 and 1.42 for predicting no change", "least_change_taken_as_resolved": "0.95 eV"}}}, "known_limit": "Our DFT code often warns that a k-mesh, which is shifted off Γ, lacks the crystal's symmetry. For 107 bulk crystals with that warning, the HSE06 gaps were within 0.1 eV of VASP's. Its effect on the slabs is untested.", "warnings": ["Nothing tests how far the two crystals would react in time, or whether this interface could be grown. Other faces, endings or oxygen contents can give very different values."], "caution": "Some of these results are doubtful; see the notes after them.", "substrate": {"formula": "Sr2GeSe4", "space_group": "Ama2", "lattice_lengths_A": [10.294, 10.559, 7.439], "face": "(100)", "cells_in_the_ending": 2, "outer_planes_before_relaxing": "Sr, Se₂ at 0.6 Å, Sr₂Ge₂Se₄ at 2.6 Å", "on_the_relaxed_bare_face": "each element's outermost atom lies at a depth of 0.0 Å for Sr, 0.2 Å for Se and 2.1 Å for Ge", "hse06_gap_eV": 2.63, "r2scan_rvv10_gap_without_spin_orbit_coupling_eV": 2.13, "spin_orbit_coupling_included": true, "bare_ionisation_energy_eV": 5.09, "bare_electron_affinity_eV": 2.46}, "film": {"formula": "GaP", "space_group": "F-43m", "lattice_lengths_A": [5.434, 5.434, 5.434], "face": "(110)", "cells_in_the_ending": 1, "outer_planes_before_relaxing": "GaP, GaP at 1.9 Å", "on_the_relaxed_bare_face": "each element's outermost atom lies at a depth of 0.0 Å for P and 0.6 Å for Ga", "note": "The lattice lengths are the unstrained crystal's, and the bare levels the strained film's.", "hse06_gap_eV": 2.21, "r2scan_rvv10_gap_without_spin_orbit_coupling_eV": 1.79, "spin_orbit_coupling_included": true, "bare_ionisation_energy_eV": 5.65, "bare_electron_affinity_eV": 3.44}, "fit": "4 cells of GaP(110) on 2 of Sr₂GeSe₄(100), with [1-10] along [001], in 78.6 Å² and 136 atoms; the film is strained by −2.9% and −3.2% in the plane and +1.9% along its normal", "values": {"valence_offset_eV": 1.06, "conduction_offset_eV": 0.63, "work_of_separation_J_per_m2": 0.51, "shortest_distance_across_A": 2.51, "interface_dipole_eV": 1.61, "alignment": "staggered (type II), with the lower conduction edge in Sr₂GeSe₄ and the higher valence edge in GaP"}, "standard_errors": {}, "definitions": {"valence_offset_eV": "The film's valence edge less the substrate's.", "conduction_offset_eV": "The film's conduction edge less the substrate's.", "work_of_separation_J_per_m2": "The energy to part the interface into two relaxed slabs, with the film still strained.", "shortest_distance_across_A": "The shortest distance between an atom of the substrate and one of the film.", "interface_dipole_eV": "How far joining raises the film's levels against the substrate's, from where a common vacuum level puts them."}, "search": ["the learned potential PET-MAD, with D3's dispersion, relaxed 32 placings, and has a work of separation of 0.53 J/m² for this one", "Sr₂GeSe₄(100) is made neutral by a partly filled outer plane, and ends, before relaxing and in 2 cells of its face, in Sr, Se₂ at 0.6 Å, Sr₂Ge₂Se₄ at 2.6 Å", "GaP ends, before relaxing and in one cell of its face, in GaP, GaP at 1.9 Å"], "other_endings": [], "bonding": "shortest distance across 2.51 Å (Ga–Se, the film's atom first); contacts within 1.17 times their covalent radii and 0.7 Å of both atoms' shortest: Ga–Se 2.5 per nm² at 2.51–2.59 Å, P–Sr 2.5 per nm² at 2.87–3.17 Å, Ga–Sr 1.3 per nm² at 3.45 Å", "structure": {"cell_A": [[4.284, 6.081, 0.0], [-8.632, 6.081, 0.0], [0.0, 0.0, 53.76]], "symbols": "Sr Se Se Sr Ge Se Se Sr Ge Se Se Se Se Sr Sr Se Se Sr Ge Se Se Sr Ge Se Se Se Se Sr Sr Se Se Sr Ge Se Se Sr Ge Se Se Se Se Sr Sr Se Se Sr Ge Se Se Sr Ge Se Se Se Se Sr Ga P Ga P Ga P Ga P Ga P Ga P Ga P Ga P Ga P Ga P Ga P Ga P Ga P Ga P Ga P Ga P Ga P Ga P Ga P Ga P Ga P Ga P Ga P Ga P Ga P Ga P Ga P Ga P Ga P Ga P Ga P Ga P Ga P Ga P Ga P Ga P Ga P Ga P Ga P Ga P", "substrate_atoms": 56, "positions_from_the_learned_potential_A": [[-8.51, 6.02, 7.28], [-5.49, 6.53, 7.59], [1.46, 6.85, 7.51], [0.64, 4.69, 9.58], [-4.46, 7.77, 9.33], [0.23, 1.73, 9.52], [-4.86, 10.13, 9.41], [-5.51, 4.27, 9.8], [-2.15, 1.95, 9.44], [-2.14, 7.58, 9.07], [-2.49, 4.26, 9.29], [-5.17, 6.9, 11.42], [1.23, 7.05, 11.42], [-4.35, 12.15, 11.97], [-2.14, 6.19, 11.89], [-0.35, 3.5, 12.59], [-2.53, 9.58, 12.59], [-4.61, 8.29, 14.54], [0.35, 4.64, 14.54], [-7.17, 6.77, 14.54], [2.68, 5.08, 14.54], [-2.43, 2.21, 14.54], [-6.11, 4.64, 14.54], [-0.72, 6.77, 14.54], [-3.78, 5.08, 14.54], [-0.35, 3.5, 16.49], [-2.53, 9.58, 16.49], [-8.63, 6.08, 17.11], [-2.17, 6.08, 17.11], [-5.22, 6.93, 17.74], [1.24, 6.93, 17.74], [0.73, 4.53, 19.69], [-4.38, 7.97, 19.69], [0.15, 1.6, 19.69], [-4.75, 10.32, 19.69], [-5.73, 4.53, 19.69], [-2.21, 1.89, 19.69], [-2.02, 7.69, 19.69], [-2.57, 4.23, 19.69], [-5.22, 6.93, 21.64], [1.24, 6.93, 21.64], [-8.49, 6.23, 22.36], [-2.04, 6.15, 22.29], [-0.04, 3.46, 22.91], [-2.67, 9.54, 22.69], [-5.18, 8.67, 24.21], [0.45, 4.67, 24.92], [-6.98, 6.51, 25.14], [2.72, 5.32, 25.06], [-2.41, 2.09, 24.67], [-6.13, 4.41, 24.66], [-0.78, 6.66, 25.03], [-3.82, 4.69, 24.38], [-0.1, 3.05, 26.58], [-2.73, 9.11, 26.42], [-3.26, 6.11, 26.89], [1.97, 4.13, 45.86], [-0.05, 3.28, 46.48], [-0.94, 3.91, 44.37], [-5.3, 9.26, 44.26], [2.27, 3.92, 42.31], [0.08, 3.19, 42.36], [-0.94, 3.91, 40.38], [-5.3, 9.25, 40.38], [2.29, 3.91, 38.42], [0.1, 3.17, 38.42], [-0.94, 3.91, 36.47], [-5.3, 9.25, 36.47], [2.29, 3.91, 34.51], [0.1, 3.17, 34.51], [-0.96, 3.91, 32.56], [-5.3, 9.28, 32.54], [2.27, 3.89, 30.54], [0.1, 3.14, 30.64], [-0.95, 3.95, 28.75], [-5.51, 9.37, 28.44], [-2.35, 7.18, 45.86], [-4.36, 6.32, 46.48], [-5.25, 6.95, 44.37], [-0.99, 6.22, 44.26], [-2.05, 6.96, 42.31], [-4.23, 6.23, 42.36], [-5.26, 6.95, 40.38], [-0.98, 6.21, 40.38], [-2.03, 6.95, 38.42], [-4.21, 6.21, 38.42], [-5.26, 6.95, 36.47], [-0.98, 6.21, 36.47], [-2.03, 6.95, 34.51], [-4.21, 6.21, 34.51], [-5.26, 6.97, 32.58], [-1.0, 6.21, 32.57], [-2.01, 6.96, 30.61], [-4.23, 6.23, 30.59], [-5.73, 7.22, 29.11], [-0.98, 6.26, 28.64], [-0.17, 1.09, 45.86], [2.09, 6.32, 46.48], [1.2, 6.95, 44.37], [-7.45, 6.22, 44.26], [0.13, 0.88, 42.31], [2.22, 6.23, 42.36], [1.2, 6.95, 40.38], [-7.44, 6.21, 40.38], [0.14, 0.87, 38.42], [2.24, 6.21, 38.42], [1.2, 6.95, 36.47], [-7.44, 6.21, 36.47], [0.14, 0.87, 34.51], [2.24, 6.21, 34.51], [1.18, 6.97, 32.58], [-7.44, 6.21, 32.57], [0.17, 0.83, 30.59], [2.26, 6.22, 30.64], [1.0, 7.23, 29.02], [-7.69, 6.31, 28.47], [-4.49, 4.13, 45.86], [-2.22, 9.36, 46.48], [-3.11, 9.99, 44.37], [-3.13, 3.18, 44.26], [-4.19, 3.92, 42.31], [-2.09, 9.27, 42.36], [-3.12, 9.99, 40.38], [-3.13, 3.17, 40.38], [-4.17, 3.91, 38.42], [-2.07, 9.25, 38.42], [-3.12, 9.99, 36.47], [-3.13, 3.17, 36.47], [-4.17, 3.91, 34.51], [-2.07, 9.25, 34.51], [-3.11, 9.99, 32.54], [-3.16, 3.19, 32.53], [-4.19, 3.91, 30.53], [-2.1, 9.27, 30.55], [-3.34, 10.11, 28.71], [-3.19, 3.33, 28.46]], "relaxed_positions_A": [[-8.51, 6.02, 7.28], [-5.49, 6.53, 7.59], [1.46, 6.85, 7.51], [0.64, 4.69, 9.58], [-4.46, 7.77, 9.33], [0.23, 1.73, 9.52], [-4.86, 10.13, 9.41], [-5.51, 4.27, 9.8], [-2.15, 1.95, 9.44], [-2.14, 7.58, 9.07], [-2.49, 4.26, 9.29], [-5.17, 6.9, 11.42], [1.23, 7.05, 11.42], [-4.35, 12.15, 11.97], [-2.14, 6.19, 11.89], [-0.35, 3.5, 12.59], [-2.53, 9.58, 12.59], [-4.61, 8.29, 14.54], [0.35, 4.64, 14.54], [-7.17, 6.77, 14.54], [2.68, 5.08, 14.54], [-2.43, 2.21, 14.54], [-6.11, 4.64, 14.54], [-0.72, 6.77, 14.54], [-3.78, 5.08, 14.54], [-0.35, 3.5, 16.49], [-2.53, 9.58, 16.49], [-8.63, 6.08, 17.11], [-2.17, 6.08, 17.11], [-5.22, 6.93, 17.74], [1.24, 6.93, 17.74], [0.73, 4.53, 19.69], [-4.38, 7.97, 19.69], [0.15, 1.6, 19.69], [-4.75, 10.32, 19.69], [-5.73, 4.53, 19.69], [-2.21, 1.89, 19.69], [-2.02, 7.69, 19.69], [-2.57, 4.23, 19.69], [-5.22, 6.93, 21.64], [1.24, 6.93, 21.64], [-8.51, 6.24, 22.37], [-2.05, 6.15, 22.3], [-0.07, 3.47, 22.9], [-2.68, 9.55, 22.67], [-5.18, 8.67, 24.23], [0.43, 4.69, 24.91], [-7.0, 6.52, 25.13], [2.72, 5.33, 25.04], [-2.42, 2.12, 24.71], [-6.15, 4.42, 24.66], [-0.8, 6.68, 25.03], [-3.83, 4.72, 24.4], [-0.08, 3.06, 26.56], [-2.73, 9.12, 26.41], [-3.29, 6.11, 26.95], [1.97, 4.13, 45.88], [-0.05, 3.28, 46.51], [-0.94, 3.91, 44.4], [-5.3, 9.26, 44.28], [2.27, 3.92, 42.33], [0.08, 3.19, 42.38], [-0.94, 3.91, 40.4], [-5.3, 9.25, 40.4], [2.29, 3.91, 38.45], [0.1, 3.17, 38.45], [-0.94, 3.91, 36.49], [-5.3, 9.25, 36.49], [2.29, 3.91, 34.53], [0.1, 3.17, 34.53], [-0.96, 3.9, 32.58], [-5.3, 9.27, 32.55], [2.28, 3.88, 30.55], [0.1, 3.14, 30.64], [-0.94, 3.96, 28.74], [-5.5, 9.36, 28.43], [-2.34, 7.17, 45.88], [-4.36, 6.32, 46.51], [-5.25, 6.95, 44.4], [-0.98, 6.22, 44.28], [-2.04, 6.96, 42.33], [-4.23, 6.23, 42.38], [-5.26, 6.95, 40.4], [-0.98, 6.21, 40.4], [-2.03, 6.95, 38.45], [-4.21, 6.21, 38.45], [-5.26, 6.95, 36.49], [-0.98, 6.21, 36.49], [-2.03, 6.95, 34.53], [-4.21, 6.21, 34.53], [-5.25, 6.96, 32.59], [-1.0, 6.21, 32.58], [-2.0, 6.96, 30.6], [-4.21, 6.22, 30.58], [-5.73, 7.22, 29.12], [-0.97, 6.26, 28.63], [-0.17, 1.09, 45.88], [2.1, 6.32, 46.51], [1.21, 6.95, 44.4], [-7.44, 6.22, 44.28], [0.13, 0.88, 42.33], [2.23, 6.23, 42.38], [1.2, 6.95, 40.4], [-7.44, 6.21, 40.4], [0.15, 0.87, 38.45], [2.25, 6.21, 38.45], [1.2, 6.95, 36.49], [-7.44, 6.21, 36.49], [0.15, 0.87, 34.53], [2.25, 6.21, 34.53], [1.18, 6.96, 32.6], [-7.43, 6.2, 32.58], [0.19, 0.83, 30.6], [2.27, 6.21, 30.66], [1.03, 7.22, 29.02], [-7.69, 6.32, 28.46], [-4.49, 4.13, 45.88], [-2.22, 9.36, 46.51], [-3.11, 9.99, 44.4], [-3.13, 3.18, 44.28], [-4.19, 3.92, 42.33], [-2.09, 9.27, 42.38], [-3.12, 9.99, 40.4], [-3.12, 3.17, 40.4], [-4.17, 3.91, 38.45], [-2.07, 9.25, 38.45], [-3.12, 9.99, 36.49], [-3.12, 3.17, 36.49], [-4.17, 3.91, 34.53], [-2.07, 9.25, 34.53], [-3.1, 9.98, 32.55], [-3.15, 3.19, 32.54], [-4.18, 3.89, 30.53], [-2.1, 9.27, 30.55], [-3.34, 10.11, 28.73], [-3.18, 3.32, 28.44]], "largest_force_eV_per_A": 0.037}, "notes_on_the_results": {"warnings": ["Sr₂GeSe₄'s bare levels, and so the dipole, are those of its partly filled plane, and may be far from a real surface's. So may the line-up, where the crystals hardly bond.", "The joined cell has rearranged, moving an atom of Sr in Sr₂GeSe₄ by 1.2 Å, and another search could end elsewhere."]}, "run_times": ["structure search with the learned potential PET-MAD and D3 (136 atoms): 240 s on 16 vCPUs (AMD EPYC).", "r²SCAN+rVV10 potentials and edges of a bulk crystal in our DFT code, 2 runs (2 to 14 atoms): 3 to 10 s each on 16 vCPUs (AMD EPYC).", "HSE06 band edges of a bulk crystal in our DFT code, 2 runs (2 to 14 atoms): 8 to 34 s each on 16 vCPUs (AMD EPYC, Intel Xeon).", "r²SCAN+rVV10 relaxation of a slab in our DFT code, 3 runs (56 to 136 atoms): 87 to 222 s each on 16 vCPUs (AMD EPYC, Intel Xeon).", "r²SCAN+rVV10 single point of a slab in our DFT code, 3 runs (56 to 136 atoms): 33 to 192 s each on 16 vCPUs (AMD EPYC)."]}